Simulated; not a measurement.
{"series": "Single impacts of an atom at 25 eV on bare Ru(0001), along the normal, aimed at a point 0.1 Å from the highest Ru atom", "what_changes": "the projectile", "about": "These values are gathered from the members' own records, and the series may have further members that aren't given here. A pair of members is compared in the methods that have both. The methods disagree on it if two put it in opposite orders, each by more than any stated margin, and it's otherwise too close to tell if one is within that margin. Signs are counted likewise. A percentage is null where the mean size is within the margin. Agreement between methods doesn't show that they're right.", "quantities": [{"quantity": "the share of its energy that the projectile takes away, in %", "methods_and_checks": [{"for": ["H", "O", "F", "Cl"], "about": "Each value is from one trajectory of a neutral atom into a slab at rest, by Born–Oppenheimer dynamics in VASP in the functional that is named. It hasn't been checked against measurements. The periodic cells are small, which can change what leaves and the damage. Such cells were tested against much larger ones with Ar, on a learned potential. Where either cell lost an atom off its top, both lost as many in about 70%. The counts of broken bonds differed by 28% of their mean. Bonds are judged by distance."}, {"for": ["Ar", "Kr"], "about": "Each value is from one trajectory of a neutral atom into a slab at rest, by Born–Oppenheimer dynamics in VASP in the functional that is named. In r²SCAN this method passed our check against measured scattering and trapping of noble gases on Pt and W, which doesn't test damage or sputtering. The periodic cells are small, which can change what leaves and the damage. Such cells were tested against much larger ones with Ar, on a learned potential. Where either cell lost an atom off its top, both lost as many in about 70%. The counts of broken bonds differed by 28% of their mean. Bonds are judged by distance."}], "members": [{"member": "H", "note": "In r²SCAN: The H is reflected, and keeps 24.13 eV (96.5% of its energy). Nothing else leaves within 70 fs. No bond is left broken or new. The share leaves out the H's loss to the metal's electrons, which may well be the larger. Its own record lists a doubt.", "r²SCAN": 96.5}, {"member": "O", "note": "In r²SCAN: The O is reflected, and keeps 13.96 eV (55.8% of its energy). Nothing else leaves within 128 fs. No bond is left broken or new. Its own record lists a doubt.", "r²SCAN": 55.8}, {"member": "F", "note": "In r²SCAN: The F is reflected, and keeps 11.21 eV (44.9% of its energy). Nothing else leaves within 132 fs. No bond is left broken or new.", "r²SCAN": 44.9}, {"member": "Cl", "note": "In r²SCAN: The Cl is reflected, and keeps 5.48 eV (21.9% of its energy). Nothing else leaves within 704 fs. No bond is left broken or new. Its own record lists a doubt.", "r²SCAN": 21.9}, {"member": "Ar", "note": "In r²SCAN: The Ar is reflected, and keeps 7.12 eV (28.5% of its energy). Nothing else leaves within 584 fs. No bond is left broken or new.", "r²SCAN": 28.5}, {"member": "Kr", "note": "In r²SCAN: The Kr is reflected, and keeps 2.42 eV (9.7% of its energy). Nothing else leaves within 702 fs. No bond is left broken or new. Its own record lists a doubt.", "r²SCAN": 9.7, "PBEsol": 8.6, "RPBE": 11.3}]}, {"quantity": "the projectile's greatest depth beneath the host's highest atom, in Å", "methods_and_checks": [{"for": ["H", "O", "F", "Cl"], "about": "Each value is from one trajectory of a neutral atom into a slab at rest, by Born–Oppenheimer dynamics in VASP in the functional that is named. It hasn't been checked against measurements."}, {"for": ["Ar", "Kr"], "about": "Each value is from one trajectory of a neutral atom into a slab at rest, by Born–Oppenheimer dynamics in VASP in the functional that is named. In r²SCAN this method passed our check against measured scattering and trapping of noble gases on Pt and W, which doesn't test damage or sputtering."}], "members": [{"member": "H", "note": "Its own record lists a doubt.", "r²SCAN": -0.76}, {"member": "O", "note": "Its own record lists a doubt.", "r²SCAN": -1.08}, {"member": "F", "r²SCAN": -1.13}, {"member": "Cl", "note": "Its own record lists a doubt.", "r²SCAN": -1.3}, {"member": "Ar", "r²SCAN": -1.37}, {"member": "Kr", "note": "Its own record lists a doubt.", "r²SCAN": -1.42, "PBEsol": -1.41, "RPBE": -1.42}]}, {"quantity": "the greatest kinetic energy of any of the slab's atoms, in eV", "methods_and_checks": [{"for": ["H", "O", "F", "Cl"], "about": "Each value is from one trajectory of a neutral atom into a slab at rest, by Born–Oppenheimer dynamics in VASP in the functional that is named. It hasn't been checked against measurements."}, {"for": ["Ar", "Kr"], "about": "Each value is from one trajectory of a neutral atom into a slab at rest, by Born–Oppenheimer dynamics in VASP in the functional that is named. In r²SCAN this method passed our check against measured scattering and trapping of noble gases on Pt and W, which doesn't test damage or sputtering."}], "members": [{"member": "H", "note": "Its own record lists a doubt.", "r²SCAN": 0.97}, {"member": "O", "note": "Its own record lists a doubt.", "r²SCAN": 11.37}, {"member": "F", "r²SCAN": 13.58}, {"member": "Cl", "note": "Its own record lists a doubt.", "r²SCAN": 17.82}, {"member": "Ar", "r²SCAN": 14.89}, {"member": "Kr", "note": "Its own record lists a doubt.", "r²SCAN": 16.33, "PBEsol": 16.67, "RPBE": 16.07}]}, {"quantity": "the potential energy at the step with the greatest force on the projectile, in eV", "methods_and_checks": ["Single points in VASP on structures from one r²SCAN trajectory for each member, counted from the slab at rest and the projectile far away. All the methods share those structures, and what an impact leaves is partly chance, so their agreement doesn't make a jump between members a trend. No such energy has been checked against a measurement."], "members": [{"member": "H", "note": "Its own record lists a doubt.", "r²SCAN": 24.67, "r²SCAN+rVV10": 24.66, "PBEsol": 24.74, "RPBE": 25.06}, {"member": "O", "note": "Its own record lists a doubt.", "r²SCAN": 21.88, "r²SCAN+rVV10": 21.77, "PBEsol": 21.2, "RPBE": 22.73}, {"member": "F", "r²SCAN": 20.88, "r²SCAN+rVV10": 20.75, "PBEsol": 20.04, "RPBE": 21.55}, {"member": "Cl", "note": "Its own record lists a doubt.", "r²SCAN": 18.45, "r²SCAN+rVV10": 18.23, "PBEsol": 17.69, "RPBE": 19.25}, {"member": "Ar", "r²SCAN": 18.84, "r²SCAN+rVV10": 18.62, "PBEsol": 18.06, "RPBE": 19.59}, {"member": "Kr", "note": "Its own record lists a doubt.", "r²SCAN": 14.98, "r²SCAN+rVV10": 14.71, "PBEsol": 14.22, "RPBE": 15.82}], "agreement": {"margin": 0.2, "all methods": {"on_each_member's_sign": {"agree": 6, "disagree": 0}, "on_each_pair's_order": {"agree": 15, "disagree": 0}}, "r²SCAN+rVV10 against r²SCAN": {"on_each_member's_sign": {"agree": 6, "disagree": 0}, "on_each_pair's_order": {"agree": 15, "disagree": 0}, "mean_difference": -0.16, "mean_absolute_difference_as_percent_of_the_mean_size": 0.8, "mean_absolute_difference_in_changes_between_members_as_percent_of_their_mean_size": 2.8}, "PBEsol against r²SCAN": {"on_each_member's_sign": {"agree": 6, "disagree": 0}, "on_each_pair's_order": {"agree": 15, "disagree": 0}, "mean_difference": -0.625, "mean_absolute_difference_as_percent_of_the_mean_size": 3.2, "mean_absolute_difference_in_changes_between_members_as_percent_of_their_mean_size": 8.0}, "RPBE against r²SCAN": {"on_each_member's_sign": {"agree": 6, "disagree": 0}, "on_each_pair's_order": {"agree": 15, "disagree": 0}, "mean_difference": 0.717, "mean_absolute_difference_as_percent_of_the_mean_size": 3.6, "mean_absolute_difference_in_changes_between_members_as_percent_of_their_mean_size": 4.7}}}]}